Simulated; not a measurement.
{"film": "amorphous Ga–Sn oxide (Ga:Sn = 1:1)", "defect": "one H in an oxygen vacancy", "series": "Single H atoms in oxygen vacancies in amorphous Ga–Sn oxide (Ga:Sn = 1:1), from site to site", "method": "Plane-wave PAW DFT in our DFT code, at the one k-point (¼, ¼, ¼) and at the film's own fixed lattice. r²SCAN found the structures, with the middle of a smooth cutoff at 330 eV in the searches and then at 540 eV. HSE06, DD-PBE0 and HISS are single points at those structures, at 510 eV. DD-PBE0 has 1/ε∞ = 0.279 of exact exchange, by the film's calculated ε∞, and HISS is a double range-separated hybrid. An even number of electrons was relaxed without spin, and then tested for a lower magnetic state in r²SCAN, but in the hybrids only at saddles with a narrow gap. \"HSE06, relaxed\" is no single point, but has each structure converged again in HSE06. At each charge DFT relaxed starting structures about the site, and for a full shell that stayed there a learned potential proposed more. The lowest form at the site was taken, which needn't be the lowest in the cell. Where hops were searched, it then settled, step by step, into any lower minimum that it reaches with its electrons kept, either over less than 0.2 eV or, if that minimum is no hop away, by a way no higher than its lowest hop. Values are for the settled form unless they say otherwise. Only forms with the H on metal were searched, and a hydroxyl beside trapped electrons may lie lower, as one did by 1.1 eV in r²SCAN in a cell of amorphous SnO₂. Further electrons count as the defect's if a metal within 4.2 Å of the H has a good share of them, so their trap may be a new bond beside it. Some starts at −1 moved metals, an O or the H by 1 to 3 Å to make room for one, and how fast such a form arises is unknown. The learned potential followed up only the first round of those starts, and only where that gave a new or lower form. A hop moves an O or H by over 1.5 Å to another site, or changes what an H is bonded to. It keeps any trapped electrons at every minimum and saddle on its way, and in r²SCAN has a barrier back of at least 0.15 eV. Its barrier is r²SCAN's highest saddle over the start, with no zero-point energy or correction for images. Where it has several, those within 0.1 eV of that one were tested too, and some lower ones, as where its prefactor is large. Its rate adds the waiting time over any of them that lengthens the wait by a quarter or more in some method. An untested one may still be the slowest. A rate is along that one way, and counts no time in any minimum but the start. A hop's end may fall further. A single hop may be undone, so these aren't the activation energies of diffusion. Climbing-image nudged elastic bands (NEBs) ran towards the likeliest neighbouring minima. A saddle was sought at each hump, and any that converged was relaxed down both sides, until saddles, or NEBs with no hump, joined the two ends, or a few rounds had run. The lowest hops found are given, with each sort of end in turn. Rates are from harmonic transition-state theory with quantum modes and no thermal expansion, times Skodje and Truhlar's tunnelling factor for a parabolic barrier. A prefactor is one saddle's rate divided by exp(−barrier/kT), so it includes the zero-point energy, which the barrier leaves out. Every method's rate has r²SCAN's prefactor, in which any other mode within 15 cm⁻¹ of zero counts as 15. The modes are the whole cell's, at the lower cutoff. Structures and charges are r²SCAN's. A metal counts as bonded to O and to H within 2.35 and 2.2 Å for Ga and 2.6 and 2.35 Å for Sn. A bond to O is broken or made if it passes that by 0.15 Å on both sides. Coordinates are in Å from the O, the vacant site, the H or the middle of two H.", "film's_making": "The film is modelled by 6 cubic and periodic cells of 154 atoms, with no surface and no hydrogen of their own. They're fully oxidised (Ga at +3, Sn at +4), so no cation dopes them, and they have no carriers. A learned potential cooled each from a melt, at 30 K/ps from 1,900 to 700 K, at no pressure. Its cations began mixed at random, and cells so small can't show whether they would separate. r²SCAN relaxed the cells to zero pressure, though a cube keeps a shear stress, mostly of 1 to 2 GPa, and aged them: it put a vacancy (neutral, and +2) or a proton at each O, or a hydride beside each metal atom, relaxed, undid that and relaxed again, and kept forms that were over 0.04 eV lower with no O–O or metal–metal bond. A wider search can still find lower ones. A sputtered or ALD film isn't made so, and its structure may differ.", "known_errors": "A random sample of defects was repeated, across some tens of amorphous oxides of In or Sn with various other cations. At the same structures, 55 r²SCAN barriers differed in VASP by 0.04 eV (root mean square; 5% of their mean). Against the RPA at the same structures, 227 barriers differed by 14% of their mean in r²SCAN, 8% in HSE06, 7% in DD-PBE0 and 18% in HISS (root mean squares). On average r²SCAN's were 7% lower, and HISS's 7% higher. The following tests are of the same methods in amorphous In–Ga–Zn oxides, and not in this film. At 34 sites r²SCAN's search was repeated with twice the effort and another seed. Of their 50 lowest barriers, 37 stayed within 0.05 eV. The rest moved by a median of 24%, and three several-fold, mostly as the defect began in another form. At the full cutoff and with opposite finite differences, 12 hops' r²SCAN prefactors moved by 0.08 of a decade (root mean square; 20%), but the harmonic approximation itself wasn't tested. Converged again in cells eight times as large, in r²SCAN at the lower cutoff, 61 barriers moved by 0.10 eV (root mean square; 12% of their mean), and most where the defect rearranges the film widely. Nine more had saddles whose filled level lay over r²SCAN's conduction edge or within 0.3 eV of it, and at least four of those ionised. Even with their electrons kept at the defect, the nine fell by 25% on average (17% in HSE06 at those structures), and two by over 75%.", "lab_check": "Nothing that this method gives for defects in this film has been checked against measurements. Against six measured amorphous oxides with Sn or Mg, HSE06's gaps were on average 31% too narrow, and HISS's and DD-PBE0's 12 and 15% off (root mean squares). What follows is of the same method in oxides of In, Ga and Zn alone. We found no measured barrier or rate that is known to be this defect's, so these values are unchecked. Models of films' anneals and transistors' drift that were built on like calculations have missed their tests against measurements.", "cell": {"atoms": "Ga28 Sn28 O98", "side_Å": 12.46, "film's_density_g/cm³": 5.95}, "site": "cell 2, site 65 (GaSn2), an O that was chosen at random, apart from its cell's others", "charges": [{"charge": "+1", "start": {"vacant_O_site_in_the_perfect_film": {"its_metals_(and_how_many_O_each_has)": "Ga at 1.85 Å (4 O), Sn at 2.07 Å (6 O), Sn at 2.09 Å (6 O)", "Bader_charge_e": -1.32, "electron's_potential_energy_over_the_mean_at_O_eV": -0.19}, "hydrogen_is": "H on metal", "hydrogen": [{"nearest_O_Å": 2.429, "its_metals": "Sn at 1.88 Å (5 O), Sn at 1.96 Å (5 O)", "Bader_charge_e": -0.5}]}, "search": "36 relaxations at neighbouring places, 27 NEBs and 32 saddles", "hops": [{"hop": "from H on metal to a hydroxyl", "saddles_on_the_way": 3, "H_moves_Å": [2.11], "film's_change": {"furthest_move": "O by 1.41 Å", "move_over_0.5_Å": "6 O, 1 Ga and 2 Sn", "bonds_broken": "2 Ga–O and 3 Sn–O", "bonds_made": "1 Ga–O and 3 Sn–O"}, "saddle": {"its_unstable_mode_moves_most": "H", "hydrogen": [{"nearest_O_Å": 1.374, "next_O_Å": 2.49, "between_those_O_Å": 2.84, "nearest_O's_metals": "Ga at 1.90 Å (4 O), Sn at 2.08 Å (6 O)", "its_metals": "Ga at 1.98 Å (4 O), Sn at 2.13 Å (5 O)", "Bader_charge_e": -0.04}], "atoms_within_3.5_Å_of_the_moving_H_xyz": "H 0.00 0.00 0.00; O 0.55 -0.83 -0.94; Ga -1.34 -0.21 1.44; Sn -0.38 2.09 -0.02; Sn -1.22 -0.64 -2.00; O -2.19 -1.17 -0.25; O 0.79 1.89 1.64; O 0.16 -0.68 2.53; O -0.86 1.60 -1.99; O 1.46 2.16 -1.10; O 2.79 0.15 0.67; Sn 1.86 0.38 2.42; Ga 2.05 -1.77 -1.63; Ga 1.13 1.29 -2.80; O -2.21 1.30 2.19", "imaginary_wavenumber_cm⁻¹": 1316}, "end": {"hydrogen_is": "a hydroxyl", "hydrogen": [{"nearest_O_Å": 0.972, "next_O_Å": 1.99, "between_those_O_Å": 2.75, "nearest_O's_metals": "Ga at 1.91 Å (4 O), Sn at 2.19 Å (6 O)", "Bader_charge_e": 0.6}], "trapped_electrons": {"of_the_highest_filled_level": "Sn with 5 O has 18% (and gains 0.70 e), Ga with 4 O has 14% (and gains 0.41 e)", "closest_of_those_metals": "Sn–Ga at 2.71 Å, against 3.20 in the perfect film"}}, "end_over_the_start_eV": {"r²SCAN": 0.18, "HSE06": 0.18, "DD-PBE0": 0.24, "HISS": 0.49, "HSE06, relaxed": 0.17}, "barrier_eV": {"r²SCAN": 1.22, "HSE06": 1.32, "DD-PBE0": 1.38, "HISS": 1.7, "HSE06, relaxed": 1.3}, "barrier's_range_across_methods": {"eV": 0.49, "percent_of_their_mean": 35}, "zero-point_change_eV": -0.11, "rates": {"100 °C": {"prefactor_THz": 1400.0, "log10_of_the_rate_per_second": {"r²SCAN": -1.3, "HSE06": -2.6, "DD-PBE0": -3.5, "HISS": -7.9, "HSE06, relaxed": -2.4}, "range_in_decades": 6.6, "H's_rate_over_D's": 4.1}, "250 °C": {"prefactor_THz": 320.0, "log10_of_the_rate_per_second": {"r²SCAN": 2.8, "HSE06": 1.8, "DD-PBE0": 1.2, "HISS": -1.9, "HSE06, relaxed": 2.0}, "range_in_decades": 4.7, "H's_rate_over_D's": 2.2}, "400 °C": {"prefactor_THz": 190.0, "log10_of_the_rate_per_second": {"r²SCAN": 5.2, "HSE06": 4.4, "DD-PBE0": 3.9, "HISS": 1.5, "HSE06, relaxed": 4.5}, "range_in_decades": 3.6, "H's_rate_over_D's": 1.8}}}, {"hop": "from H on metal to a hydroxyl", "saddles_on_the_way": 1, "H_moves_Å": [3.35], "film's_change": {"furthest_move": "Ga by 0.48 Å", "bonds_broken": "1 Sn–O"}, "saddle": {"its_unstable_mode_moves_most": "H", "hydrogen": [{"nearest_O_Å": 1.343, "next_O_Å": 2.42, "between_those_O_Å": 2.87, "nearest_O's_metals": "Ga at 1.86 Å (4 O), Sn at 2.02 Å (5 O)", "its_metals": "Sn at 1.91 Å (5 O), Sn at 2.12 Å (5 O)", "Bader_charge_e": -0.01}], "atoms_within_3.5_Å_of_the_moving_H_xyz": "H 0.00 0.00 0.00; O 0.36 -0.46 -1.21; Sn -0.35 1.64 0.92; Sn -1.23 -1.59 -0.67; Ga 1.57 0.90 -1.58; O 1.71 1.71 0.10; O -0.77 2.37 -0.97; O 0.28 -2.72 0.20; O -2.66 -0.23 -1.31; O 0.58 1.23 2.71; O -2.25 -1.76 1.08; Ga -1.50 -0.95 2.71; O 2.77 -0.48 1.78; Ga -2.26 1.60 -1.87; O -2.26 2.24 1.38", "imaginary_wavenumber_cm⁻¹": 1268}, "end": {"hydrogen_is": "a hydroxyl", "hydrogen": [{"nearest_O_Å": 0.988, "next_O_Å": 1.65, "between_those_O_Å": 2.61, "nearest_O's_metals": "Ga at 1.90 Å (4 O), Sn at 2.15 Å (5 O)", "Bader_charge_e": 0.61}], "trapped_electrons": {"of_the_highest_filled_level": "Sn with 4 O has 22% (and gains 0.80 e), Sn with 5 O has 12% (and gains 0.42 e)", "closest_of_those_metals": "Sn–Sn at 3.04 Å, against 3.69 in the perfect film"}}, "end_over_the_start_eV": {"r²SCAN": 0.39, "HSE06": 0.29, "DD-PBE0": 0.32, "HISS": 0.45, "HSE06, relaxed": 0.27}, "barrier_eV": {"r²SCAN": 1.68, "HSE06": 1.67, "DD-PBE0": 1.72, "HISS": 1.89, "HSE06, relaxed": 1.67}, "barrier's_range_across_methods": {"eV": 0.22, "percent_of_their_mean": 13}, "zero-point_change_eV": -0.07, "rates": {"100 °C": {"prefactor_THz": 1100.0, "log10_of_the_rate_per_second": {"r²SCAN": -7.7, "HSE06": -7.6, "DD-PBE0": -8.1, "HISS": -10.5, "HSE06, relaxed": -7.5}, "range_in_decades": 3.0, "H's_rate_over_D's": 3.5}, "250 °C": {"prefactor_THz": 400.0, "log10_of_the_rate_per_second": {"r²SCAN": -1.6, "HSE06": -1.5, "DD-PBE0": -1.9, "HISS": -3.6, "HSE06, relaxed": -1.5}, "range_in_decades": 2.1, "H's_rate_over_D's": 2.0}, "400 °C": {"prefactor_THz": 280.0, "log10_of_the_rate_per_second": {"r²SCAN": 1.8, "HSE06": 1.9, "DD-PBE0": 1.6, "HISS": 0.3, "HSE06, relaxed": 2.0}, "range_in_decades": 1.6, "H's_rate_over_D's": 1.7}}}, {"hop": "H moves among the metals", "saddles_on_the_way": 2, "H_moves_Å": [2.69], "film's_change": {"furthest_move": "O by 1.62 Å", "move_over_0.5_Å": "3 O", "bonds_broken": "1 Ga–O and 1 Sn–O", "bonds_made": "2 Sn–O"}, "saddle": {"its_unstable_mode_moves_most": "H", "hydrogen": [{"nearest_O_Å": 2.204, "its_metals": "Ga at 1.81 Å (5 O), Sn at 2.21 Å (6 O)", "Bader_charge_e": -0.49}], "atoms_within_3.5_Å_of_the_moving_H_xyz": "H 0.00 0.00 0.00; Ga 0.31 1.10 -1.40; O -0.62 -2.09 0.32; Sn -1.98 -0.79 -0.60; O -0.85 -0.19 -2.22; O -1.68 1.67 -0.62; O 0.74 2.33 0.13; Ga 1.22 -2.10 -0.38; O 2.27 0.63 -1.11; O 1.97 0.21 1.91; Ga 2.34 1.46 0.59; Sn -1.08 2.71 0.98; O 1.13 -2.07 -2.20; O -0.42 1.84 2.69; O -3.03 -0.96 1.22; O 2.85 -1.81 0.52", "imaginary_wavenumber_cm⁻¹": 265}, "end": {"hydrogen_is": "H on metal", "hydrogen": [{"nearest_O_Å": 2.36, "its_metals": "Ga at 1.54 Å (3 O)", "Bader_charge_e": -0.39}]}, "end_over_the_start_eV": {"r²SCAN": 1.17, "HSE06": 1.12, "DD-PBE0": 1.1, "HISS": 1.04, "HSE06, relaxed": 1.1}, "barrier_eV": {"r²SCAN": 1.94, "HSE06": 1.99, "DD-PBE0": 2.02, "HISS": 2.19, "HSE06, relaxed": 1.99}, "barrier's_range_across_methods": {"eV": 0.25, "percent_of_their_mean": 12}, "zero-point_change_eV": -0.06, "rates": {"100 °C": {"prefactor_THz": 29.0, "log10_of_the_rate_per_second": {"r²SCAN": -12.8, "HSE06": -13.4, "DD-PBE0": -13.8, "HISS": -16.1, "HSE06, relaxed": -13.5}, "range_in_decades": 3.3, "H's_rate_over_D's": 1.4}, "250 °C": {"prefactor_THz": 20.0, "log10_of_the_rate_per_second": {"r²SCAN": -5.4, "HSE06": -5.9, "DD-PBE0": -6.1, "HISS": -7.8, "HSE06, relaxed": -5.9}, "range_in_decades": 2.4, "H's_rate_over_D's": 1.3}, "400 °C": {"prefactor_THz": 18.0, "log10_of_the_rate_per_second": {"r²SCAN": -1.3, "HSE06": -1.7, "DD-PBE0": -1.9, "HISS": -3.2, "HSE06, relaxed": -1.7}, "range_in_decades": 1.8, "H's_rate_over_D's": 1.2}}}]}], "note_on_the_runs": "A run of rough relaxations has up to four, with the time of all and the steps of the longest.", "run_times": ["rough r²SCAN relaxations of a search, in our DFT code, 9 runs (154 atoms): 439 to 1,078 s each on 4 vCPUs (AMD EPYC, Intel Xeon).", "rough r²SCAN bands, with their saddles and descents, in our DFT code, 27 runs (154 atoms): 285 to 3,595 s each on 4 vCPUs (AMD EPYC, Intel Xeon).", "r²SCAN saddle search and single point, in our DFT code, 3 runs (154 atoms): 209 to 576 s each on 8 vCPUs (AMD EPYC, Intel Xeon).", "single points in HSE06, DD-PBE0, HISS, with the search for lower states, in our DFT code, 6 runs (154 atoms): 534 to 1,250 s each on 16 vCPUs (AMD EPYC, Intel Xeon).", "HSE06 saddle search and single point, in our DFT code, 3 runs (154 atoms): 528 to 599 s each on 16 vCPUs (AMD EPYC).", "r²SCAN relaxation and single point, in our DFT code, 3 runs (154 atoms): 164 to 229 s each on 8 vCPUs (AMD EPYC, Intel Xeon).", "HSE06 relaxation and single point, in our DFT code, 3 runs (154 atoms): 316 to 724 s each on 16 vCPUs (AMD EPYC, Intel Xeon).", "the whole cell's rough r²SCAN force constants, by finite differences, in our DFT code, 4 runs (154 atoms): 143 to 159 s each on one H100."]}